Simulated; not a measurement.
{"formula": "Y3Rh8Pt", "space_group": "R-3m", "property": "plasma frequency and Fermi velocity", "method": {"name": "r²SCAN", "program": "The DFT code and BoltzTraP2 26.3.1", "known_error": "In our tests on 28 metals, its plasma frequencies missed the measured ones by 13% in the median and were mostly too high, most of all in the magnets Fe and FeSn, at 1.7 and 2.6 times the measured."}, "notes": ["BoltzTraP2 interpolated the bands from 290 irreducible k-points. The sums over the Fermi surface are at 300 K, without spin–orbit coupling. The plasma frequency is Drude's, unscreened. All electrons are taken to have one mean free path λ, which isn't calculated. Correlations that make electrons heavier are left out."], "structure": {"cell": {"a": 5.232, "c": 26.162}, "sites": [["Y", "3a", 0, 0, 0], ["Y", "6c", 0, 0, 0.1377], ["Rh", "6c", 0, 0, 0.3326], ["Rh", "18h", 0.1661, 0.8339, 0.2516], ["Pt", "3b", 0, 0, 0.5]], "relaxed_in": "r²SCAN", "starting_structure": "a guess, made by putting other elements into another crystal's structure, and relaxing or resizing it with learned potentials"}, "values": {"plasma_frequency_eV": 3.84, "rms_fermi_velocity_1e5_m_per_s": 3.66, "resistivity_times_mean_free_path_1e-16_ohm_m2": 12.9, "lowest_plasma_frequency_eV": 3.06, "highest_plasma_frequency_eV": 4.17, "resistivity_times_mean_free_path_along_best_axis_1e-16_ohm_m2": 11.3, "resistivity_times_mean_free_path_along_worst_axis_1e-16_ohm_m2": 18.3}, "ground_state": {"method": "r²SCAN", "program": "dft", "energy_above_hull_meV_per_atom": 0, "magnetic_order": "none"}, "notes_on_the_results": {"notes": ["The plasma frequency is 4.17 eV in the ab plane and 3.06 along c, with a root mean square of 3.84. On their own k-mesh, these sums have 0.72 states per eV and atom at the Fermi level.", "The resistivity times λ is 11.3 × 10⁻¹⁶ Ω m² in the ab plane and 18.3 along c, with a harmonic mean of 12.9."]}, "run_times": {"this_property": ["r²SCAN single point with band energies (12 atoms, 256 k-points, bands at 48 k-points): 21 s on 4 vCPUs (AMD EPYC).", "r²SCAN single point with band energies, 4 runs (12 atoms, 256 k-points): from 14 s (bands at 132 k-points) to 25 s (bands at 320 k-points) on 16 vCPUs (AMD EPYC), summing to 78 s.", "BoltzTraP2, band interpolation and Boltzmann transport, 3 runs (12 atoms, 8 bands): from 5 s (48 irreducible k-points) to 6 s (290 irreducible k-points) on 4 vCPUs (AMD EPYC), summing to 16 s.", "Together these used 23 vCPU-minutes."]}}